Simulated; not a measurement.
{"material": "P4/mmm MnPt(001) on Aem2 Bi₂TeO₅(100)", "family": "metals on semiconductors and insulators", "design": {"substrate": "Bi2TeO5", "film": "MnPt", "fit": 1}, "method": "One abrupt interface between two stoichiometric slabs in vacuum, at 0 K, with the film strained to the substrate. Indices are on the axes of each space group's standard setting. Each crystal was relaxed beforehand in r²SCAN+rVV10 in VASP. The learned potential PET-MAD ranked its faces and endings, and with D3 chose the arrangement, and but for magnetic metals and some other magnets set the film's thinning and inner displacements and each slab's far face, which DFT holds as they are. r²SCAN+rVV10 in our DFT code (PAW, 480 eV, dipole correction) relaxed up to 6 Å on each side of the interface, and the same atoms of each slab alone, for up to three pairs of endings. The values are those of the pair with the highest work of separation less the cost of its two cuts, which is the potential's less what the bare slabs gain in DFT. Band edges are those of the unstrained bulk crystals in HSE06, plus any spin–orbit shift from r²SCAN in VASP, lined up by the atoms' potentials in each slab's middle, and followed to the interface along any field there.", "check_against_measurements": {"summary": "The barriers were compared with published measurements on 249 pairs, whatever face was measured and with a pair's two barriers related by its measured gap, and were 0.45 eV off for electrons and 0.53 for holes (root mean square), with the largest misses on wide gaps. Their differences between two substrates under one metal beat predicting none, though for electrons only narrowly without the gaps of over 5 eV, but those between two metals on one substrate didn't: they were 0.44 eV off against 0.38, though 70% of those measured at 0.2 eV or more had the right sign. The works were compared with those of 62 pairs, mostly from liquid drops on ceramics or glass and then raised by 28% (the median by which the solid metals' calculated surface energies exceed their liquids' measured surface tensions), and were 0.76 J/m² too high on average, most of all on nitrides, SiC and diamond, and their differences were worse than predicting none (1.04 against 0.54 J/m²). The dipole is unchecked. Where two metals' barriers were calculated to differ by 0.65 eV or more, the measured difference was typically a third of that, so a ranking of metals is the calculation's, and may not hold in real contacts. The 25 electron barriers that were calculated at 0.6 eV or less, with 1.5 eV or more for holes, were 0.5 eV too low on average. About a fifth of the library was added after this comparison: most of its magnets, ordered alloys and semimetals, every crystal of over 24 atoms, and those with Pr, Nd or a noble gas. Eleven electron barriers with those metals, seven of them Cr's, were then 0.77 eV off, or 0.43 without Cr on BN, which was 2.2 eV too low. Three more were stopped unfinished.", "properties": {"electron barrier": {"bar": "missed, with an error in a change of substrate of 0.63 eV, against a bar of 0.40 and 1.31 for predicting no change", "least_change_taken_as_resolved": "0.65 eV"}, "hole barrier": {"bar": "missed, with an error in a change of substrate of 0.80 eV, against a bar of 0.40 and 1.71 for predicting no change", "least_change_taken_as_resolved": "0.8 eV"}}, "failed": {"a barrier's change between two metals on one substrate": "an error of 0.44 eV, against a bar of 0.40 and 0.38 for predicting no change", "work of separation": "an error in a change of 1.04 J/m², against a bar of 0.45 and 0.54 for predicting no change"}}, "known_limit": "Against measurements of liquid metals on crystals with a gap, this method's works of separation did worse than predicting no change. They are those of ideal, clean faces, and can be many times the measured ones, above all on diamond, SiC and nitrides. Our DFT code often warns that a k-mesh, which is shifted off Γ, lacks the crystal's symmetry. For 107 bulk crystals with that warning, the HSE06 gaps were within 0.1 eV of VASP's. Its effect on the slabs is untested.", "warnings": ["r²SCAN often makes a magnetic metal's moments too large, as it may MnPt's.", "Only those faces of Bi₂TeO₅ that have small cells were tried, so it may have one of lower energy.", "Nothing tests how far the two crystals would react in time, or whether this interface could be grown. Other faces, endings or oxygen contents can give very different values."], "caution": "Some of these results are doubtful; see the notes after them.", "substrate": {"formula": "Bi2TeO5", "space_group": "Aem2", "lattice_lengths_A": [11.521, 16.439, 5.494], "face": "(100)", "cells_in_the_ending": 1, "outer_planes_before_relaxing": "O₂, BiTe₂ at 0.7 Å, O₂ at 1.6 Å, O₂ at 2.3 Å", "on_the_relaxed_bare_face": "each element's outermost atom lies at a depth of 0.0 Å for O, 0.6 Å for Bi and 0.7 Å for Te", "hse06_gap_eV": 3.09, "r2scan_rvv10_gap_without_spin_orbit_coupling_eV": 2.47, "spin_orbit_coupling_included": true, "bare_ionisation_energy_eV": 6.16, "bare_electron_affinity_eV": 3.07}, "film": {"formula": "MnPt", "space_group": "P4/mmm", "lattice_lengths_A": [2.826, 2.826, 3.649], "face": "(001)", "cells_in_the_ending": 1, "outer_planes_before_relaxing": "Mn₂, Pt₂ at 1.8 Å", "on_the_relaxed_bare_face": "each element's outermost atom lies at a depth of 0.0 Å for Mn and 1.8 Å for Pt", "note": "The lattice lengths are the unstrained crystal's, and the bare levels the strained film's.", "bare_work_function_eV": 4.72}, "fit": "3 cells of MnPt(001) on 1 of Bi₂TeO₅(100), with [010] along [001], in 45.2 Å² and 112 atoms; the film is strained by −2.8% and −3.0% in the plane and +3.2% along its normal", "values": {"electron_barrier_eV": 1.76, "hole_barrier_eV": 1.33, "work_of_separation_J_per_m2": 1.99, "shortest_distance_across_A": 2.0, "interface_dipole_eV": -0.11}, "standard_errors": {}, "definitions": {"electron_barrier_eV": "The substrate's conduction edge less the Fermi level.", "hole_barrier_eV": "The Fermi level less the substrate's valence edge.", "work_of_separation_J_per_m2": "The energy to part the interface into two relaxed slabs, with the film still strained.", "shortest_distance_across_A": "The shortest distance between an atom of the substrate and one of the film.", "interface_dipole_eV": "How far joining raises the film's levels against the substrate's, from where a common vacuum level puts them."}, "search": ["the learned potential PET-MAD, with D3's dispersion, relaxed 32 placings of 2 pairs of endings, and has a work of separation of 3.56 J/m² for this one", "Bi₂TeO₅ ends, before relaxing and in one cell of its face, in O₂, BiTe₂ at 0.7 Å, O₂ at 1.6 Å, O₂ at 2.3 Å", "MnPt ends, before relaxing and in one cell of its face, in Mn₂, Pt₂ at 1.8 Å", "the potential has no spin, and was given V in place of Mn", "in the search, magnetic MnPt kept its bulk's structure throughout"], "other_endings": [], "bonding": "shortest distance across 2.00 Å (Mn–O, the film's atom first); contacts within 1.17 times their covalent radii and 0.7 Å of both atoms' shortest: Mn–O 17.7 per nm² at 2.00–2.10 Å, Mn–Te 4.4 per nm² at 2.68–2.69 Å", "magnetism": ["bulk MnPt is antiferromagnetic, with 4.0 µB on Mn, which came lowest from 6 collinear starts in VASP's r²SCAN before it was relaxed, by 72 meV for each magnetic atom; longer and non-collinear orders weren't tried, and the real crystal's may differ", "in our DFT code's spheres, which differ from VASP's, its magnetic atoms nearest the interface have 3.5 to 3.7 µB on Mn, against 4.2 µB on Mn at the bare face; inside the slab they have 4.0 µB on Mn", "MnPt's cells are counted as magnetic ones, and its slab's moments needn't cancel", "with spins started as in the bulk, the joined cell has 0.0 µB, and its parts 0.0"], "moments_of_the_structures_atoms_bohr_magnetons": [0.0, 0.0, -0.0, -0.0, -0.0, 0.0, 0.0, 0.0, 0.0, 0.0, -0.0, -0.0, -0.0, 0.0, 0.0, 0.0, 0.0, 0.0, 0.0, -0.0, -0.0, -0.0, 0.0, 0.0, 0.0, 0.0, 0.0, -0.0, -0.0, -0.0, 0.0, 0.0, 0.0, 0.0, 0.0, 0.0, 0.0, 0.0, 0.0, 0.0, 0.0, 0.0, -0.0, 0.0, 0.0, 0.0, 0.0, -0.0, 0.0, 0.0, 0.0, 0.0, 0.0, 0.0, 0.0, 0.0, -0.0, 0.0, 0.0, 0.0, 0.0, 0.0, -0.0, -0.0, -0.0, 0.0, 3.97, -3.97, -0.0, 0.0, 3.96, -3.96, 0.0, 0.0, 3.91, -3.91, 0.0, 0.0, 3.47, -3.46, -0.0, 0.0, 3.97, -3.97, 0.0, 0.0, 3.96, -3.96, -0.0, 0.0, 3.92, -3.92, 0.0, 0.0, 3.63, -3.63, -0.0, 0.0, 3.97, -3.97, -0.0, 0.0, 3.96, -3.96, 0.0, 0.0, 3.92, -3.92, 0.0, 0.0, 3.67, -3.66], "structure": {"cell_A": [[5.494, 0.0, 0.0], [2.747, 8.22, 0.0], [0.0, 0.0, 50.4]], "symbols": "O O Bi Te Te O O O O O Bi Bi Bi O O O O O O Bi Bi Bi O O O O O Te Te Bi O O O O Bi Te Te O O O O O Bi Bi Bi O O O O O O Bi Bi Bi O O O O O Te Te Bi O O Pt Pt Mn Mn Pt Pt Mn Mn Pt Pt Mn Mn Pt Pt Mn Mn Pt Pt Mn Mn Pt Pt Mn Mn Pt Pt Mn Mn Pt Pt Mn Mn Pt Pt Mn Mn Pt Pt Mn Mn Pt Pt Mn Mn Pt Pt Mn Mn", "substrate_atoms": 64, "positions_from_the_learned_potential_A": [[7.11, 5.81, 6.79], [1.6, 2.39, 6.79], [5.74, 4.11, 7.38], [2.98, 6.9, 7.49], [2.97, 1.32, 7.49], [4.08, 5.64, 8.33], [4.06, 2.6, 8.33], [7.61, 7.55, 9.01], [2.12, 0.67, 9.02], [6.39, 4.1, 9.31], [2.83, 4.11, 10.35], [5.72, 6.83, 10.48], [5.72, 1.39, 10.48], [7.27, 5.58, 11.53], [1.77, 2.64, 11.53], [4.1, 0.0, 11.74], [1.35, 0.0, 11.74], [4.52, 2.64, 11.95], [4.52, 5.58, 11.95], [2.98, 1.4, 13.0], [2.98, 6.82, 13.0], [5.57, 4.11, 13.13], [3.63, 4.11, 14.15], [4.87, 0.73, 14.47], [4.87, 7.49, 14.47], [1.32, 2.61, 15.15], [6.82, 5.61, 15.15], [5.77, 1.31, 15.99], [5.77, 6.91, 15.99], [2.9, 4.11, 16.08], [4.43, 2.39, 16.74], [4.43, 5.83, 16.74], [7.17, 5.83, 18.26], [1.68, 2.39, 18.26], [5.65, 4.11, 18.92], [3.03, 6.91, 19.0], [3.03, 1.31, 19.0], [4.07, 5.61, 19.85], [4.07, 2.61, 19.85], [7.62, 7.49, 20.53], [2.13, 0.73, 20.53], [6.38, 4.11, 20.85], [2.83, 4.11, 21.87], [5.73, 6.82, 22.0], [5.73, 1.4, 22.0], [7.27, 5.58, 23.05], [1.77, 2.64, 23.05], [4.1, 0.0, 23.26], [1.35, 0.0, 23.26], [4.56, 2.58, 23.5], [4.39, 5.54, 23.39], [2.94, 1.46, 24.52], [2.96, 6.81, 24.44], [5.5, 4.09, 24.79], [3.56, 3.57, 25.64], [3.96, 0.12, 26.61], [4.83, 6.19, 26.18], [0.97, 2.66, 26.4], [1.93, 5.62, 26.78], [0.98, 0.42, 28.47], [6.07, 6.81, 27.43], [2.46, 3.64, 27.38], [3.99, 2.77, 29.66], [3.9, 5.53, 29.64], [1.16, 2.89, 43.61], [1.16, 0.15, 43.61], [5.28, 1.52, 41.72], [2.53, 1.52, 41.72], [1.16, 2.89, 39.84], [1.16, 0.15, 39.84], [5.28, 1.52, 37.96], [2.53, 1.52, 37.96], [1.16, 2.89, 36.08], [1.16, 0.15, 36.08], [5.28, 1.52, 34.19], [2.53, 1.52, 34.19], [1.16, 2.89, 32.31], [1.16, 0.15, 32.31], [5.28, 1.52, 30.43], [2.53, 1.52, 30.43], [3.9, 5.63, 43.61], [3.9, 2.89, 43.61], [2.53, 4.26, 41.72], [5.28, 4.26, 41.72], [3.9, 5.63, 39.84], [3.9, 2.89, 39.84], [2.53, 4.26, 37.96], [5.28, 4.26, 37.96], [3.9, 5.63, 36.08], [3.9, 2.89, 36.08], [2.53, 4.26, 34.19], [5.28, 4.26, 34.19], [3.9, 5.63, 32.31], [3.9, 2.89, 32.31], [2.53, 4.26, 30.43], [5.28, 4.26, 30.43], [3.9, 0.15, 43.61], [6.65, 5.63, 43.61], [5.28, 7.0, 41.72], [2.53, 7.0, 41.72], [3.9, 0.15, 39.84], [6.65, 5.63, 39.84], [5.28, 7.0, 37.96], [2.53, 7.0, 37.96], [3.9, 0.15, 36.08], [6.65, 5.63, 36.08], [5.28, 7.0, 34.19], [2.53, 7.0, 34.19], [3.9, 0.15, 32.31], [6.65, 5.63, 32.31], [5.28, 7.0, 30.43], [2.53, 7.0, 30.43]], "relaxed_positions_A": [[7.11, 5.81, 6.79], [1.6, 2.39, 6.79], [5.74, 4.11, 7.38], [2.98, 6.9, 7.49], [2.97, 1.32, 7.49], [4.08, 5.64, 8.33], [4.06, 2.6, 8.33], [7.61, 7.55, 9.01], [2.12, 0.67, 9.02], [6.39, 4.1, 9.31], [2.83, 4.11, 10.35], [5.72, 6.83, 10.48], [5.72, 1.39, 10.48], [7.27, 5.58, 11.53], [1.77, 2.64, 11.53], [4.1, 0.0, 11.74], [1.35, 0.0, 11.74], [4.52, 2.64, 11.95], [4.52, 5.58, 11.95], [2.98, 1.4, 13.0], [2.98, 6.82, 13.0], [5.57, 4.11, 13.13], [3.63, 4.11, 14.15], [4.87, 0.73, 14.47], [4.87, 7.49, 14.47], [1.32, 2.61, 15.15], [6.82, 5.61, 15.15], [5.77, 1.31, 15.99], [5.77, 6.91, 15.99], [2.9, 4.11, 16.08], [4.43, 2.39, 16.74], [4.43, 5.83, 16.74], [7.17, 5.83, 18.26], [1.68, 2.39, 18.26], [5.65, 4.11, 18.92], [3.03, 6.91, 19.0], [3.03, 1.31, 19.0], [4.07, 5.61, 19.85], [4.07, 2.61, 19.85], [7.62, 7.49, 20.53], [2.13, 0.73, 20.53], [6.38, 4.11, 20.85], [2.83, 4.11, 21.87], [5.73, 6.82, 22.0], [5.73, 1.4, 22.0], [7.27, 5.58, 23.05], [1.77, 2.64, 23.05], [4.1, 0.0, 23.26], [1.35, 0.0, 23.26], [4.59, 2.53, 23.58], [4.4, 5.53, 23.34], [2.96, 1.45, 24.48], [3.0, 6.75, 24.43], [5.51, 4.15, 24.82], [3.44, 3.93, 25.53], [3.97, 0.43, 26.71], [5.28, 6.43, 25.79], [0.84, 3.35, 26.87], [2.21, 6.07, 27.27], [0.58, 0.89, 29.25], [6.08, 7.06, 27.37], [2.68, 3.94, 27.46], [3.33, 3.21, 30.42], [3.35, 6.0, 30.43], [0.59, 3.31, 44.42], [0.59, 0.57, 44.42], [4.71, 1.94, 42.53], [1.96, 1.94, 42.53], [0.59, 3.31, 40.65], [0.59, 0.57, 40.65], [4.71, 1.94, 38.77], [1.96, 1.94, 38.77], [0.59, 3.31, 36.88], [0.59, 0.57, 36.88], [4.73, 1.92, 35.0], [1.95, 1.92, 35.0], [0.58, 3.33, 33.08], [0.59, 0.57, 33.09], [4.68, 1.99, 31.25], [1.99, 1.99, 31.26], [3.34, 6.05, 44.42], [3.34, 3.31, 44.42], [1.96, 4.68, 42.53], [4.71, 4.68, 42.53], [3.34, 6.05, 40.65], [3.34, 3.31, 40.65], [1.96, 4.68, 38.77], [4.71, 4.68, 38.77], [3.34, 6.05, 36.88], [3.34, 3.31, 36.88], [1.93, 4.69, 35.02], [4.74, 4.69, 35.02], [3.34, 6.05, 33.27], [3.33, 3.31, 33.28], [2.04, 4.66, 31.2], [4.65, 4.66, 31.17], [3.34, 0.57, 44.42], [6.09, 6.05, 44.42], [4.71, 7.42, 42.53], [1.96, 7.42, 42.53], [3.34, 0.57, 40.65], [6.09, 6.05, 40.65], [4.71, 7.42, 38.77], [1.96, 7.42, 38.77], [3.34, 0.57, 36.88], [6.09, 6.05, 36.88], [4.74, 7.43, 35.0], [1.94, 7.43, 35.0], [3.34, 0.55, 33.05], [6.09, 6.05, 32.96], [4.67, 7.42, 31.12], [2.03, 7.41, 31.12]], "largest_force_eV_per_A": 0.063}, "notes_on_the_results": {"warnings": ["The joined cell has rearranged, moving an atom of O in Bi₂TeO₅ by 2.6 Å, and another search could end elsewhere.", "The crystals have begun to react or mix, and the values include that. These atoms have lost at least half of their shortest bonds to their own crystal, and are bonded to the other: 1 Te of Bi₂TeO₅ (from O to Mn) and 2 O of Bi₂TeO₅ (from Te to Mn)."]}, "run_times": ["structure search with the learned potential PET-MAD and D3 (112 atoms): 318 s on 16 vCPUs (AMD EPYC).", "r²SCAN+rVV10 potentials and edges of a bulk crystal in our DFT code (32 atoms): 11 s on 16 vCPUs (AMD EPYC).", "HSE06 band edges of a bulk crystal in our DFT code (32 atoms): 25 s on 60 vCPUs (AMD EPYC).", "r²SCAN+rVV10 relaxation of a slab in our DFT code, 4 runs (48 to 112 atoms): 45 to 2,348 s each on 16 vCPUs (AMD EPYC).", "r²SCAN+rVV10 single point of a slab in our DFT code (112 atoms): 395 s on 60 vCPUs (Intel Xeon).", "r²SCAN+rVV10 single point of a slab in our DFT code, 2 runs (48 to 64 atoms): 60 to 136 s each on 16 vCPUs (AMD EPYC)."]}